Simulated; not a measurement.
{"formula": "Ti4W2Ge5", "space_group": "Ibam", "property": "Bader charges", "method": {"name": "r²SCAN, with Bader's analysis of the density", "program": "our DFT code", "known_error": "In our tests on over 100 crystals, our DFT code's and VASP's mean charges of an element differed by 0.01 e in the median, and by about 0.3 e at most, in perchlorates, where our DFT code's match a calculation with all the electrons."}, "notes": ["Sites are numbered by element in the order of the structure's list, and are given only where an element's atoms differ by 0.05 e or more.", "A Bader charge is not an oxidation state: in a salt it's usually smaller, and in an alloy it also counts how the atoms share the space.", "Our own script averages the atoms' charges, and gives any maximum of the density on a bond between two like atoms of a non-metal or metalloid to those atoms.", "Electrons between the atoms, as in an electride, count as an atom's unless the density has a maximum there.", "The values leave out spin–orbit coupling."], "structure": {"cell": {"a": 7.879, "b": 16.816, "c": 5.207}, "sites": [["Ti", "8j", 0.1094, 0.1443, 0], ["Ti", "8j", 0.242, 0.4346, 0], ["W", "8g", 0, 0.3099, 0.25], ["Ge", "4a", 0, 0, 0.25], ["Ge", "8j", 0.0993, 0.5657, 0], ["Ge", "8j", 0.1992, 0.7886, 0]], "relaxed_in": "r²SCAN", "starting_structure": "a guess, made by putting other elements into another crystal's structure, and relaxing or resizing it with learned potentials"}, "values": {"mean_charges_e": {"Ti": 1.25, "W": 0.15, "Ge": -1.06}, "charges_of_unlike_sites_e": {"Ge1": -1.28, "Ge2": -0.92, "Ge3": -1.1}, "mean_basin_volumes_Å3": {"Ti": 11.0, "W": 16.6, "Ge": 19.1}}, "ground_state": {"method": "r²SCAN", "program": "our DFT code", "energy_above_hull_meV_per_atom": 52, "magnetic_order": "none"}, "run_times": {"this_property": ["Our DFT code, r²SCAN single point with Bader charges (22 atoms, 320 k-points): 63 s on 16 vCPUs (Intel Xeon)."]}}